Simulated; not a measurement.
{"formula": "Fr2GeSe4", "space_group": "C2/m", "property": "orbital make-up of the electronic states", "method": {"name": "r²SCAN+rVV10, with Löwdin's projections of the states", "program": "our DFT code", "known_error": "In our tests on 61 crystals, our DFT code and VASP agreed within 0.05 eV on a centre and 1 point on a share nine times in ten, but another choice of orbitals often changes a share by 10 to 60% of itself, and typically moves a centre by 0.1 eV, or by 0.3 for an early metal's d and 0.7 for a metal's p."}, "notes": ["Our DFT code projects the states on free atoms' orbitals, made orthogonal by Löwdin's method, and our own script averages over energy, so counts and shares are approximate.", "A shell's centre is the mean energy of the middle 80% of its filled states, over all its element's atoms, and its marks are the means around their 10% and 90% points. Its count includes its share of the bonds, so a formally empty shell has one too.", "Energies are from the valence-band top, and states are counted down to −17 eV. A shell may have gaps between its marks, so its centre is a mean and needn't be a level. Weight in a distant band can pull a mark far out, and the centre too.", "The shares of the highest filled and the lowest empty state are means over any states that are degenerate with them. Those within 0.3 eV can differ, since a flatter band nearby can outweigh that state.", "The rest of the states lies in shells that aren't named, such as most elements' outer s, or in no orbital, as between the atoms. Most metals' empty p shells aren't projected on, so their neighbours' counts and shares take in part of that weight.", "These states are calculated without spin–orbit coupling, which would split Se 4p.", "The remaining notes are on the crystal's structure and ground state.", "Nearly all the compounds of Fr from which the hull is built are copies of like elements' compounds, so a missing competing phase is likelier than usual.", "The gap in r²SCAN+rVV10 is typically 20 to 30% too narrow, by our tests."], "structure": {"cell": {"a": 15.463, "b": 7.699, "c": 10.223, "beta": 121.67}, "sites": [["Fr", "4i", 0.0886, 0, 0.3558], ["Fr", "4i", 0.3402, 0, 0.2191], ["Ge", "4i", 0.343, 0, 0.8006], ["Se", "4i", 0.1852, 0, 0.7732], ["Se", "4i", 0.3734, 0, 0.6047], ["Se", "8j", 0.0852, 0.2512, 0.0307]], "relaxed_in": "r²SCAN+rVV10", "starting_structure": "a guess, made by putting other elements into another crystal's structure, with its cell estimated from like compounds, by learned potentials and a fit to DFT's volumes"}, "values": {"filled_shells": {"Ge 4s": {"electrons_per_atom": 1.3, "centre_eV": -9.35, "lower_mark_eV": -13.8, "upper_mark_eV": -6.1}, "Ge 4p": {"electrons_per_atom": 2.3, "centre_eV": null, "lower_mark_eV": null, "upper_mark_eV": -2.0}, "Se 4p": {"electrons_per_atom": 4.6, "centre_eV": -1.89, "lower_mark_eV": -5.4, "upper_mark_eV": -0.5}}, "shares_within_0.3_eV_of_the_valence_band_top_percent": {"Se 4p": 96, "Ge 4p": 1, "the rest": 3}, "shares_within_0.3_eV_of_the_conduction_band_bottom_percent": {"Se 4p": 62, "Ge 4s": 12, "Ge 4p": 3, "the rest": 22}, "shares_of_the_highest_filled_state_percent": {"Se 4p": 96, "Ge 4p": 1, "the rest": 3}, "shares_of_the_lowest_empty_state_percent": {"Se 4p": 51, "Ge 4s": 12, "Ge 4p": 1, "the rest": 35}}, "ground_state": {"method": "r²SCAN+rVV10", "program": "our DFT code", "energy_above_hull_meV_per_atom": 0, "magnetic_order": "none"}, "notes_on_the_results": {"notes": ["Part of Ge 4p lies far down, among the s bands, which pull its lower mark down to −12.4 eV, and can pull its centre too, which comes out at −5.37 eV, so neither is given as a value."]}, "run_times": {"this_property": ["Our DFT code, r²SCAN+rVV10 single point with density of states (14 atoms, 4×4×4 k-mesh, 9×9×9 k-mesh for the density of states): 2.1 min on 16 vCPUs (Intel Xeon)."]}}